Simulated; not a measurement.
{"material": "a (001) superlattice of perovskite SrTiO₃ and CaTiO₃, with 3 and 1 planes of cations in turn, stress-free", "wanted": "its energy against competing phases", "series": ["a (001) superlattice of perovskite SrTiO₃ and another oxide, with 3 and 1 planes of cations in turn, stress-free: that oxide changes", "a (001) superlattice of perovskite SrTiO₃ and CaTiO₃, stress-free: the number of planes of each changes", "a (hkl) superlattice of perovskite SrTiO₃ and CaTiO₃, with 3 and 1 planes of cations in turn, stress-free: the layers' plane changes"], "method": "Plane-wave PAW DFT in VASP 6.6.1 (a patched build, r10), at 0 K and without spin, in a neutral periodic cell, Sr₁₂Ca₄Ti₁₆O₄₈. It has a cutoff of 600 eV, mostly the GW potentials, a correction for Pulay stress, and 4 k-points, moved a quarter of a step off Γ. The learned potential PET-MAD searched for distortions from 34 shaken starts, and PBEsol relaxed its lowest 3 minima and went on from the lowest. Each functional relaxed the atoms and the lattice itself, and went on downhill wherever a vibration at Γ was unstable, alone or with a strain, whose stiffness was taken from the learned potential. So only distortions with this cell's period were tried. Each other phase has its own search and relaxations, in a cell and on a k-mesh of its own. HSE06's energies are for the r²SCAN+rVV10 structures, as PBEsol's on a fine k-mesh plus the hybrid's change from it on a coarse one.", "definitions": "A formula unit is that of the undoped host, SrTiO₃, with its share of any added or missing atoms. Energies have no zero-point or thermal part, and no surfaces. A cell's framework is the bonds of the cations on Ti's sites, up to 1.3 times each one's mean length. The cell counts as its phase while it keeps most of the ideal framework's bonds, gains few others, and keeps roughly its shape, so it may be tilted, distorted, or rebuilt around a dopant. Coordinations are Hoppe's effective ones. Other compounds of these elements, which weren't tried, may lie lower.", "known_errors": ["These energies have no check against measurements for such oxides.", "No superlattice has a check against measurements.", "In four cases, finer k-meshes moved these energies by up to 1.5 meV per formula unit (6% of that difference), and HSE06's by up to 4 meV (1% of that one).", "The learned potential slightly favours polar forms. Of the first 135 cells that were searched again from another seed, two ended lower, by 1 and 4 meV per formula unit. "], "a_formula_unit_could_split_into": {"perovskite SrTiO₃": 0.75, "perovskite CaTiO₃": 0.25}, "its energy over the compounds into which it could split, in meV per formula unit": {"r²SCAN+rVV10": 36.7, "PBEsol": 31.1, "LDA": 36.6, "HSE06": 37.1, "methods_agree_on_the_sign": "yes"}, "each_phase_in_r²SCAN+rVV10": {"perovskite": {"space_group": "Pmc2_1", "a_b_c_A": [3.884, 3.884, 3.869], "volume_per_formula_unit_A3": 58.37, "mean_bond_A_and_coordination": {"Sr": [2.709, 10.9], "Ca": [2.541, 8.6], "Ti": [1.947, 5.8]}, "framework's_bonds": {"ideal": 96, "lost": 0, "new": 0}, "largest_shift_from_an_ideal_site_A": 0.38, "HSE06_gap_eV": 3.54}, "perovskite SrTiO₃": {"space_group": "Cc", "a_b_c_A": [3.899, 3.899, 3.894], "volume_per_formula_unit_A3": 59.2, "mean_bond_A_and_coordination": {"Sr": [2.743, 11.7], "Ti": [1.949, 5.9]}, "framework's_bonds": {"ideal": 24, "lost": 0, "new": 0}, "largest_shift_from_an_ideal_site_A": 0.13, "HSE06_gap_eV": 3.49}, "perovskite CaTiO₃": {"space_group": "Pnma", "a_b_c_A": [3.813, 3.813, 3.802], "volume_per_formula_unit_A3": 55.25, "mean_bond_A_and_coordination": {"Ca": [2.462, 7.7], "Ti": [1.953, 6.0]}, "framework's_bonds": {"ideal": 24, "lost": 0, "new": 0}, "largest_shift_from_an_ideal_site_A": 0.44, "HSE06_gap_eV": 3.97}}, "run_times": ["a search with the learned potential PET-MAD, 3 runs (20 to 80 atoms): 93 to 930 s each on 16 vCPUs (AMD EPYC).", "PBEsol relaxation in VASP, 4 runs (80 atoms): 827 to 1,868 s each on 32 vCPUs (AMD EPYC, Intel Xeon).", "PBEsol forces on displaced atoms in VASP, 9 runs (80 atoms): 2,031 to 4,668 s each on 32 vCPUs (AMD EPYC, Intel Xeon).", "r²SCAN+rVV10 relaxation in VASP, 2 runs (80 atoms): 2,218 to 2,882 s each on 32 vCPUs (Intel Xeon).", "PBEsol permittivity and Born charges by perturbation theory in VASP, 2 runs (80 atoms): 8,893 to 10,948 s each on 32 vCPUs (Intel Xeon).", "r²SCAN+rVV10 forces on displaced atoms in VASP, 11 runs (80 atoms): 1,120 to 2,749 s each on 32 vCPUs (AMD EPYC, Intel Xeon).", "r²SCAN+rVV10 relaxation under constant forces in VASP, 2 runs (80 atoms): 3,440 to 4,002 s each on 32 vCPUs (Intel Xeon).", "r²SCAN+rVV10 levels on a fine mesh in VASP (80 atoms): 5,463 s on 32 vCPUs (Intel Xeon).", "PBEsol relaxation under constant forces in VASP, 2 runs (80 atoms): 1,182 to 3,720 s each on 32 vCPUs (AMD EPYC, Intel Xeon).", "PBEsol levels on a fine mesh in VASP, 2 runs (80 atoms): 1,822 to 2,204 s each on 32 vCPUs (AMD EPYC).", "LDA relaxation in VASP, 2 runs (80 atoms): 629 to 1,612 s each on 32 vCPUs (AMD EPYC).", "LDA forces on displaced atoms in VASP, 3 runs (80 atoms): 2,519 to 3,387 s each on 32 vCPUs (AMD EPYC).", "LDA permittivity and Born charges by perturbation theory in VASP (80 atoms): 7,029 s on 32 vCPUs (AMD EPYC).", "LDA relaxation under constant forces in VASP, 2 runs (80 atoms): 662 to 1,411 s each on 32 vCPUs (AMD EPYC, Intel Xeon).", "LDA levels on a fine mesh in VASP (80 atoms): 2,439 s on 32 vCPUs (AMD EPYC).", "HSE06 single point in VASP, 3 runs (20 to 80 atoms): 371 to 4,320 s each on 32 vCPUs (AMD EPYC).", "dielectric-dependent hybrid single point in VASP (80 atoms): 8,029 s on 32 vCPUs (AMD EPYC).", "PBEsol relaxation in VASP, 4 runs (20 atoms): 103 to 316 s each on 16 vCPUs (AMD EPYC, Intel Xeon).", "PBEsol forces on displaced atoms in VASP, 4 runs (20 atoms): 582 to 1,289 s each on 16 vCPUs (AMD EPYC).", "r²SCAN+rVV10 relaxation in VASP, 3 runs (20 atoms): 293 to 1,237 s each on 16 vCPUs (AMD EPYC).", "PBEsol permittivity and Born charges by perturbation theory in VASP, 2 runs (20 atoms): 872 to 1,308 s each on 16 vCPUs (AMD EPYC).", "r²SCAN+rVV10 forces on displaced atoms in VASP, 6 runs (20 atoms): 498 to 1,066 s each on 16 vCPUs (AMD EPYC, Intel Xeon).", "LDA relaxation in VASP, 2 runs (20 atoms): 141 to 856 s each on 16 vCPUs (AMD EPYC).", "LDA forces on displaced atoms in VASP, 4 runs (20 atoms): 135 to 623 s each on 16 vCPUs (AMD EPYC).", "PBEsol levels on a fine mesh in VASP, 2 runs (20 atoms): 107 to 176 s each on 16 vCPUs (AMD EPYC, Intel Xeon)."]}